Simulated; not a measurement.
{"series": "Adsorption of MoCl5 on the bare nonpolar faces of hexagonal semiconductors", "what_changes": "the compound", "about": "These values are gathered from the members' own records, and the series may have further members that aren't given here. A pair of members is compared in the methods that have both. The methods disagree on it if two put it in opposite orders, each by more than any stated margin, and it's otherwise too close to tell if one is within that margin. Signs are counted likewise. A percentage is null where the mean size is within the margin. Agreement between methods doesn't show that they're right.", "quantities": [{"quantity": "adsorption energy, in eV", "methods_and_checks": ["Plane-wave PAW DFT, with one adsorbate in a periodic slab's cell. A learned potential proposed the poses, r²SCAN+rVV10 relaxed the best, and the other functionals took its lowest structure, which they relaxed again on metals and left as it was elsewhere, so another form may be lower in them. Each value is for the lowest structure found in which the adsorbate stays whole, counted from the clean slab and the free adsorbate, and is negative for binding. A member that reacted in every start, or in effect in its lowest structure, is missing. Reactions weren't searched for and no barrier was calculated, so a member with no remark on a lower product may be only metastable too. Members can also differ in their cell, as each one's coverage shows, and unlike surfaces in their slab's thickness and in how fully they're ended."], "members": [{"member": "bare AlN(10-10)", "note": "1.1 per nm²; Cl bonded to the surface's Al at 2.21 Å, with 2 Mo–Cl bonds much stretched; the search also met a lower product of a reaction, at -6.67 eV in r²SCAN+rVV10; its class is unchecked against measurements; its own record has a doubt", "r²SCAN+rVV10": -6.05, "rev-vdW-DF2": -5.17, "RPBE-D3": -5.4, "HSE06-D3": -6.61, "ωB97M-V": -6.47}, {"member": "bare GaN(10-10)", "note": "1.0 per nm²; Mo bonded to the surface's N at 2.24 Å, with 1 Mo–Cl bond much stretched; the search also met a lower product of a reaction, at -5.01 eV in r²SCAN+rVV10; its class is unchecked against measurements; its own record has a doubt", "r²SCAN+rVV10": -4.64, "rev-vdW-DF2": -3.68, "RPBE-D3": -3.84, "HSE06-D3": -5.09, "ωB97M-V": -5.1}, {"member": "bare wurtzite ZnO(10-10)", "note": "0.7 per nm²; Mo bonded to the surface's O at 1.85 Å, with 1 Zn–O bond of the slab opened; its class is unchecked against measurements", "r²SCAN+rVV10": -3.75, "rev-vdW-DF2": -3.19, "RPBE-D3": -3.38, "HSE06-D3": -3.82, "ωB97M-V": -3.91}], "agreement": {"margin": 0.05, "all methods": {"on_each_member's_sign": {"agree": 3, "disagree": 0}, "on_each_pair's_order": {"agree": 3, "disagree": 0}}, "rev-vdW-DF2 against r²SCAN+rVV10": {"on_each_member's_sign": {"agree": 3, "disagree": 0}, "on_each_pair's_order": {"agree": 3, "disagree": 0}, "mean_difference": 0.8, "mean_absolute_difference_as_percent_of_the_mean_size": 16.6, "mean_absolute_difference_in_changes_between_members_as_percent_of_their_mean_size": 17.4}, "RPBE-D3 against r²SCAN+rVV10": {"on_each_member's_sign": {"agree": 3, "disagree": 0}, "on_each_pair's_order": {"agree": 3, "disagree": 0}, "mean_difference": 0.607, "mean_absolute_difference_as_percent_of_the_mean_size": 12.6, "mean_absolute_difference_in_changes_between_members_as_percent_of_their_mean_size": 18.7}, "HSE06-D3 against r²SCAN+rVV10": {"on_each_member's_sign": {"agree": 3, "disagree": 0}, "on_each_pair's_order": {"agree": 3, "disagree": 0}, "mean_difference": -0.36, "mean_absolute_difference_as_percent_of_the_mean_size": 7.5, "mean_absolute_difference_in_changes_between_members_as_percent_of_their_mean_size": 21.3}, "ωB97M-V against r²SCAN+rVV10": {"on_each_member's_sign": {"agree": 3, "disagree": 0}, "on_each_pair's_order": {"agree": 3, "disagree": 0}, "mean_difference": -0.347, "mean_absolute_difference_as_percent_of_the_mean_size": 7.2, "mean_absolute_difference_in_changes_between_members_as_percent_of_their_mean_size": 13.0}}}]}